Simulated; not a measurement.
{"formula": "Cs2Li3GaSe4", "space_group": "Ibam", "property": "effective masses", "method": {"name": "r²SCAN+rVV10 without spin–orbit coupling or phonons, as the bare bands' conductivity masses, averaged over each edge's carriers at 300 K", "program": "The DFT code and BoltzTraP2 26.3.1", "known_error": "In our tests against HSE06 with spin–orbit coupling, r²SCAN's mean masses were 8% off for the electrons of 12 semiconductors and 13% off for the holes of nine, which were mostly too light."}, "notes": ["A carrier's mass is the harmonic mean over directions.", "The distance to the next band is the least at one k-point, among the states within 0.1 eV of the edge.", "Coordinates of k are in the reciprocal axes of the conventional cell.", "The remaining notes are on the crystal's structure and ground state.", "The gap in r²SCAN+rVV10 is typically 20 to 30% too narrow, by our tests."], "caution": "Some of these results are doubtful; see the notes after them.", "structure": {"cell": {"a": 6.039, "b": 12.037, "c": 14.352}, "sites": [["Cs", "8j", 0.2369, 0.1266, 0], ["Li", "4a", 0, 0, 0.25], ["Li", "8g", 0, 0.2434, 0.25], ["Ga", "4b", 0.5, 0, 0.25], ["Se", "16k", 0.2313, 0.381, 0.154]], "relaxed_in": "r²SCAN+rVV10", "starting_structure": "a guess, made by putting other elements into another crystal's structure, and relaxing or resizing it with learned potentials"}, "values": {"electron_mass_mₑ": 0.48, "electron_masses_by_direction_mₑ": {"along c": 0.41, "along b": 0.47, "along a": 0.6}, "electron_density_of_states_mass_mₑ": 0.44, "effective_density_of_conduction_states_at_300_K_per_cm3": 7.4e+18, "conduction_bottom_at": "Γ", "distance_to_the_next_conduction_band_eV": 0.41, "hole_mass_mₑ": 2.0, "hole_masses_by_direction_mₑ": {"along c": 1.1, "along a": 2.5, "along b": 5.0}, "hole_density_of_states_mass_mₑ": 2.7, "effective_density_of_valence_states_at_300_K_per_cm3": 1.1e+20, "valence_top_at": "zone-boundary point k = (0, 0, 1)", "distance_to_the_next_valence_band_eV": 0.01}, "ground_state": {"method": "r²SCAN+rVV10", "program": "dft", "energy_above_hull_meV_per_atom": 0, "magnetic_order": "none"}, "notes_on_the_results": {"notes": ["With spin–orbit coupling the valence top is at Γ, so the holes' masses may differ from these."]}, "run_times": {"this_property": ["r²SCAN+rVV10 single point with band energies, 5 runs (20 atoms, 24 k-points): from 17 s (bands at 30 k-points) to 81 s (bands at 320 k-points) on 16 vCPUs (Intel Xeon), summing to 4.4 min.", "BoltzTraP2, band interpolation and Boltzmann transport (20 atoms, 8 bands, 440 irreducible k-points): 5 s on 4 vCPUs (AMD EPYC).", "Together these used 71 vCPU-minutes."]}}